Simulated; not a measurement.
{"formula": "Fr4Br3Cl", "space_group": "Pm-3m", "property": "phonon spectrum", "method": {"name": "harmonic phonons by finite displacements in r²SCAN+rVV10", "program": "The DFT code for the forces and phonopy 4.13 for the interpolation, with our own scripts for the force constants and sums", "known_error": "In our tests of r²SCAN on insulators without moments, the highest optical frequency at Γ, without any longitudinal shift, was typically 1.3% from the measured one (91 crystals) and the entropy at 298 K 1.2% (62), with nine in ten within about 6 and 4%, but one soft polar mode was 30% too low."}, "notes": ["The force constants are from frozen waves at 6 distinct wavevectors, on a superlattice that is at least 25 Å across.", "The LO–TO splitting is from Born charges and ε∞ found by perturbation theory with r²SCAN.", "The optical frequencies at Γ are without the shift of the longitudinal modes.", "The sums over the modes are given whether or not the crystal survives to each temperature, and leave out anharmonicity and thermal expansion.", "An instability between the calculated wavevectors could be missed, as could a weak one to a uniform strain.", "The Debye temperature is that of a Debye spectrum with the same mean frequency, and can lie far from the usual one, which rests on the sound waves.", "The dispersion's lines are in the reciprocal axes of the conventional cell, and run from Γ up to the wave that doubles the primitive cell. A point with * is interpolated, which is least sure for the lowest branches, and can make a real mode imaginary. At ζ = 0 the longitudinal modes have their shift for that direction.", "The vibrations are calculated without spin–orbit coupling, which can shift them with such heavy atoms.", "The remaining notes are on the crystal's structure and ground state.", "Nearly all the compounds of Fr from which the hull is built are copies of like elements' compounds, so a missing competing phase is likelier than usual.", "The gap of a halide in r²SCAN+rVV10 is typically 25 to 35% too narrow, by our tests.", "With spin–orbit coupling a gap in r²SCAN+rVV10 is usually too narrow, so it needn't be nearer the real one than the gap without."], "structure": {"cell": {"a": 7.303}, "sites": [["Fr", "1a", 0, 0, 0], ["Fr", "3c", 0, 0.5, 0.5], ["Br", "3d", 0.5, 0, 0], ["Cl", "1b", 0.5, 0.5, 0.5]], "relaxed_in": "r²SCAN+rVV10", "starting_structure": "a guess, made by putting other elements into another crystal's structure, with its cell estimated from like compounds, by learned potentials and a fit to DFT's volumes"}, "values": {"has_imaginary_modes": false, "highest_frequency_cm-1": 113, "optical_frequencies_at_gamma_cm-1": [14, 14, 14, 14, 14, 14, 33, 33, 33, 78, 78, 78, 79, 79, 79, 80, 80, 80, 81, 81, 81], "highest_longitudinal_frequency_at_gamma_cm-1": 113, "frequencies_at_zone_boundary_cm-1": {"X": [11, 11, 11, 11, 24, 24, 28, 28, 36, 47, 49, 50, 77, 78, 78, 79, 79, 79, 80, 80, 81, 81, 86, 105], "M": [18, 20, 20, 23, 28, 42, 42, 42, 42, 52, 52, 53, 73, 73, 75, 75, 79, 80, 80, 82, 86, 86, 102, 102], "R": [28, 28, 42, 42, 42, 42, 42, 42, 48, 57, 57, 57, 73, 73, 73, 73, 73, 77, 77, 77, 88, 102, 102, 102]}, "dispersion_cm-1": {"(ζ, 0, 0)": {"ζ = 0": [0, 0, 0, 14, 14, 14, 14, 14, 14, 33, 33, 33, 78, 78, 79, 79, 79, 79, 80, 80, 81, 81, 81, 113], "ζ = 1/8*": [3, 3, 14, 14, 15, 15, 15, 20, 21, 32, 32, 37, 78, 78, 79, 79, 79, 80, 80, 80, 81, 81, 82, 113], "ζ = 1/4*": [6, 6, 14, 14, 18, 18, 27, 31, 31, 31, 33, 44, 78, 78, 79, 79, 79, 79, 80, 80, 81, 81, 84, 110], "ζ = 3/8*": [9, 9, 13, 13, 22, 22, 29, 29, 34, 42, 43, 50, 78, 78, 78, 79, 79, 79, 80, 80, 81, 81, 86, 107], "ζ = 1/2": [11, 11, 11, 11, 24, 24, 28, 28, 36, 47, 49, 50, 77, 78, 78, 79, 79, 79, 80, 80, 81, 81, 86, 105]}, "(ζ, ζ, 0)": {"ζ = 0": [0, 0, 0, 14, 14, 14, 14, 14, 14, 33, 33, 33, 78, 78, 79, 79, 79, 79, 80, 80, 81, 81, 81, 113], "ζ = 1/8*": [5, 14, 15, 15, 16, 19, 21, 21, 24, 32, 35, 36, 77, 78, 79, 79, 79, 79, 80, 80, 81, 81, 84, 112], "ζ = 1/4": [10, 18, 18, 24, 29, 30, 30, 32, 32, 38, 41, 43, 76, 77, 78, 78, 78, 79, 80, 81, 82, 84, 91, 108], "ζ = 3/8*": [15, 20, 20, 26, 27, 38, 38, 40, 42, 47, 48, 50, 74, 75, 76, 76, 79, 80, 80, 81, 84, 86, 99, 104], "ζ = 1/2": [18, 20, 20, 23, 28, 42, 42, 42, 42, 52, 52, 53, 73, 73, 75, 75, 79, 80, 80, 82, 86, 86, 102, 102]}, "(ζ, ζ, ζ)": {"ζ = 0": [0, 0, 0, 14, 14, 14, 14, 14, 14, 33, 33, 33, 78, 78, 79, 79, 79, 79, 80, 80, 81, 81, 81, 113], "ζ = 1/8*": [14, 14, 18, 19, 19, 20, 23, 24, 24, 35, 35, 36, 77, 77, 79, 79, 79, 80, 80, 81, 81, 84, 84, 111], "ζ = 1/4*": [24, 24, 29, 29, 31, 34, 36, 36, 36, 41, 41, 42, 76, 76, 77, 78, 78, 78, 78, 80, 85, 92, 92, 108], "ζ = 3/8*": [27, 27, 38, 38, 39, 40, 40, 41, 45, 51, 52, 52, 74, 74, 74, 75, 75, 78, 78, 78, 88, 100, 100, 104], "ζ = 1/2": [28, 28, 42, 42, 42, 42, 42, 42, 48, 57, 57, 57, 73, 73, 73, 73, 73, 77, 77, 77, 88, 102, 102, 102]}}, "density_of_states": {"bin_width_cm-1": 10, "percent_of_modes": [1, 7, 14, 14, 12, 3, 0, 30, 11, 3, 5, 0]}, "mean_frequency_cm-1": 58, "mean_frequency_by_element_cm-1": {"Fr": 40, "Br": 72, "Cl": 88}, "debye_temperature_of_the_mean_frequency_K": 111, "widest_gap_cm-1": 16, "branch_groups": [{"branches": 12, "range_cm-1": [0, 57], "kinetic_energy_percent": {"Fr": 87, "Br": 12}}, {"branches": 12, "range_cm-1": [73, 113], "kinetic_energy_percent": {"Br": 63, "Cl": 24, "Fr": 13}}], "zero_point_energy_meV_per_atom": 10.7, "vibrational_free_energy_meV_per_atom": {"50 K": 6, "100 K": -8, "200 K": -52, "298 K": -109, "600 K": -329, "1000 K": -680}, "vibrational_entropy_J_per_K_mol_atoms": {"50 K": 19.0, "100 K": 34.0, "200 K": 50.7, "298 K": 60.5, "600 K": 77.9, "1000 K": 90.6}, "isochoric_heat_capacity_J_per_K_mol_atoms": {"50 K": 19.5, "100 K": 23.3, "200 K": 24.5, "298 K": 24.7, "600 K": 24.9, "1000 K": 24.9}, "isochoric_specific_heat_at_298_K_J_per_g_K": 0.17, "mean_on_site_force_constant_N_per_m": {"Fr": 26, "Br": 26, "Cl": 17}, "rms_displacement_along_one_axis_at_298_K_Å": {"Fr": 0.208, "Br": 0.21, "Cl": 0.221}, "rms_displacement_along_one_axis_at_0_K_Å": {"Fr": 0.049, "Br": 0.061, "Cl": 0.078}}, "ground_state": {"method": "r²SCAN+rVV10", "program": "dft", "energy_above_hull_meV_per_atom": 59, "magnetic_order": "none"}, "notes_on_the_results": {"notes": ["The zone's boundary is listed only where a wave doubles the cell. The softest mode there has 73% of its kinetic energy on Fr and 27% on Br, and moves the atoms mostly across the wavevector."]}, "run_times": {"this_property": ["r²SCAN+rVV10 single point, 5 runs (8 atoms, 32 k-points): 26 s to 3.0 min each on 4 vCPUs (AMD EPYC), summing to 12 min.", "r²SCAN+rVV10 single point, 14 runs: from 87 s (16 atoms, 16 k-points) to 7.5 min (32 atoms, 8 k-points) on 16 vCPUs, summing to 64 min.", "r²SCAN DFPT permittivity and Born charges with their ground state (8 atoms, 32 k-points, 32-point k-mesh for the field's response in a reduced basis, 384-point k-mesh for the sum of the electric susceptibility): 1.7 min on 4 vCPUs (AMD EPYC).", "phonopy, phonon spectrum and thermal properties from given force constants (8 atoms): 2 s on 4 vCPUs (AMD EPYC).", "phonopy, phonon density of states from given force constants (8 atoms): 3 s on 4 vCPUs (AMD EPYC).", "phonopy, phonon dispersion from given force constants (8 atoms): 1 s on 4 vCPUs (AMD EPYC).", "Together these used 18 vCPU-hours."]}}